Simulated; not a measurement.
{"series": "Adsorption of N on anatase TiO₂(001)", "what_changes": "how the surface is ended", "about": "These values are gathered from the members' own records, and the series may have further members that aren't given here. A pair of members is compared in the methods that have both. The methods disagree on it if two put it in opposite orders, each by more than any stated margin, and it's otherwise too close to tell if one is within that margin. Signs are counted likewise. A percentage is null where the mean size is within the margin. Agreement between methods doesn't show that they're right.", "quantities": [{"quantity": "adsorption energy, in eV", "methods_and_checks": ["Plane-wave PAW DFT, with one adsorbate in a periodic slab's cell. A learned potential proposed the poses, r²SCAN+rVV10 relaxed the best, and the other functionals took its lowest structure, which they relaxed again on metals and left as it was elsewhere, so another form may be lower in them. Each value is for the lowest structure found in which the adsorbate stays whole, counted from the clean slab and the free adsorbate, and is negative for binding. A member that reacted in every start, or in effect in its lowest structure, is missing. Reactions weren't searched for and no barrier was calculated, so a member with no remark on a lower product may be only metastable too. Members can also differ in their cell, as each one's coverage shows, and unlike surfaces in their slab's thickness and in how fully they're ended."], "members": [{"member": "bare anatase TiO₂(001)", "note": "0.8 per nm²; N bonded to the surface's Ti at 1.87 Å, with 1 Ti–O bond of the slab opened; counted from a metastable form of the clean slab; its class is unchecked against measurements", "r²SCAN+rVV10": -2.86, "rev-vdW-DF2": -3.21, "RPBE-D3": -2.95, "HSE06-D3": -2.92, "ωB97M-V": -2.52}, {"member": "fluorinated anatase TiO₂(001), with 4.7 terminal F per nm²", "note": "0.8 per nm²; N bonded to the surface's Ti at 1.99 Å, with 1 Ti–O bond of the slab opened, reaching below the outermost atoms; its class is unchecked against measurements", "r²SCAN+rVV10": -1.83, "rev-vdW-DF2": -2.16, "RPBE-D3": -1.93, "HSE06-D3": -1.75, "ωB97M-V": -1.62}, {"member": "hydroxylated anatase TiO₂(001), with 4.7 terminal OH per nm²", "note": "0.8 per nm²; N bonded to the surface's Ti at 1.95 Å, with 1 Ti–O bond of the slab opened, reaching below the outermost atoms; the search also met a lower product of a reaction, at -2.01 eV in r²SCAN+rVV10; its class is unchecked against measurements", "r²SCAN+rVV10": -1.39, "rev-vdW-DF2": -1.8, "RPBE-D3": -1.59, "HSE06-D3": -1.38, "ωB97M-V": -1.12}], "agreement": {"margin": 0.05, "all methods": {"on_each_member's_sign": {"agree": 3, "disagree": 0}, "on_each_pair's_order": {"agree": 3, "disagree": 0}}, "rev-vdW-DF2 against r²SCAN+rVV10": {"on_each_member's_sign": {"agree": 3, "disagree": 0}, "on_each_pair's_order": {"agree": 3, "disagree": 0}, "mean_difference": -0.363, "mean_absolute_difference_as_percent_of_the_mean_size": 17.9, "mean_absolute_difference_in_changes_between_members_as_percent_of_their_mean_size": 5.4}, "RPBE-D3 against r²SCAN+rVV10": {"on_each_member's_sign": {"agree": 3, "disagree": 0}, "on_each_pair's_order": {"agree": 3, "disagree": 0}, "mean_difference": -0.13, "mean_absolute_difference_as_percent_of_the_mean_size": 6.4, "mean_absolute_difference_in_changes_between_members_as_percent_of_their_mean_size": 7.5}, "HSE06-D3 against r²SCAN+rVV10": {"on_each_member's_sign": {"agree": 3, "disagree": 0}, "on_each_pair's_order": {"agree": 3, "disagree": 0}, "mean_difference": 0.01, "mean_absolute_difference_as_percent_of_the_mean_size": 2.5, "mean_absolute_difference_in_changes_between_members_as_percent_of_their_mean_size": 9.5}, "ωB97M-V against r²SCAN+rVV10": {"on_each_member's_sign": {"agree": 3, "disagree": 0}, "on_each_pair's_order": {"agree": 3, "disagree": 0}, "mean_difference": 0.273, "mean_absolute_difference_as_percent_of_the_mean_size": 13.5, "mean_absolute_difference_in_changes_between_members_as_percent_of_their_mean_size": 8.8}}}]}